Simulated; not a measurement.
{"material": "Pn-3m Cu₂O(111) on P-3m1 HfS₂(0001)", "family": "junctions of semiconductors and insulators", "design": {"substrate": "HfS2", "film": "Cu2O", "fit": 1}, "method": "One abrupt interface between two stoichiometric slabs in vacuum, at 0 K, with the film strained to the substrate. Indices are on the axes of each space group's standard setting. Each crystal was relaxed beforehand in r²SCAN+rVV10 in VASP. The learned potential PET-MAD ranked its faces and endings, and with D3 chose the arrangement, and but for magnetic metals and some other magnets set the film's thinning and inner displacements and each slab's far face, which DFT holds as they are. r²SCAN+rVV10 in our DFT code (PAW, 480 eV, dipole correction) relaxed up to 6 Å on each side of the interface, and the same atoms of each slab alone, for up to three pairs of endings. The values are those of the pair with the highest work of separation less the cost of its two cuts, which is the potential's less what the bare slabs gain in DFT. Band edges are those of the unstrained bulk crystals in HSE06, plus any spin–orbit shift from r²SCAN in VASP, lined up by the atoms' potentials in each slab's middle, and followed to the interface along any field there.", "check_against_measurements": {"summary": "The valence offsets were compared with published measurements on 103 pairs, whatever face was measured, and the conduction offsets on 40, many of them derived from measured gaps. They were 0.91 and 0.93 eV off (root mean square). Half of the valence offsets were within 0.38 eV, but 19 missed by over 1 eV, and the worst by 3.9 eV. Sorted afterwards, those with a face that is said to be made neutral by a partly filled plane, or with a warning of a field, did no better than predicting no change, and those with a gap of over 6 eV were about 1.2 eV off. The work and the dipole are unchecked. About a fifth of the library was added after this comparison: most of its magnets, ordered alloys and semimetals, every crystal of over 24 atoms, and those with Pr, Nd or a noble gas.", "properties": {"valence offset": {"bar": "missed, with a mean error in a change of 0.92 eV, against a bar of 0.35 and 1.76 for predicting no change", "least_change_taken_as_resolved": "0.95 eV"}, "conduction offset": {"bar": "missed, with a mean error in a change of 0.70 eV, against a bar of 0.35 and 1.42 for predicting no change", "least_change_taken_as_resolved": "0.95 eV"}}}, "warnings": ["Nothing tests how far the two crystals would react in time, or whether this interface could be grown. Other faces, endings or oxygen contents can give very different values."], "caution": "Some of these results are doubtful; see the notes after them.", "substrate": {"formula": "HfS2", "space_group": "P-3m1", "lattice_lengths_A": [3.63, 3.63, 5.885], "face": "(0001)", "cells_in_the_ending": 1, "outer_planes_before_relaxing": "S, Hf at 1.4 Å, S at 2.9 Å", "on_the_relaxed_bare_face": "each element's outermost atom lies at a depth of 0.0 Å for S and 1.4 Å for Hf", "hse06_gap_eV": 1.85, "r2scan_rvv10_gap_without_spin_orbit_coupling_eV": 1.33, "spin_orbit_coupling_included": true, "bare_ionisation_energy_eV": 6.81, "bare_electron_affinity_eV": 4.96}, "film": {"formula": "Cu2O", "space_group": "Pn-3m", "lattice_lengths_A": [4.24, 4.24, 4.24], "face": "(111)", "cells_in_the_ending": 1, "outer_planes_before_relaxing": "O, Cu₄ at 0.6 Å, O at 1.2 Å, O at 2.4 Å", "on_the_relaxed_bare_face": "each element's outermost atom lies at a depth of 0.0 Å for O and 0.5 Å for Cu", "note": "The lattice lengths are the unstrained crystal's, and the bare levels the strained film's.", "hse06_gap_eV": 1.95, "r2scan_rvv10_gap_without_spin_orbit_coupling_eV": 0.79, "spin_orbit_coupling_included": true, "bare_ionisation_energy_eV": 5.54, "bare_electron_affinity_eV": 3.59}, "fit": "1 cell of Cu₂O(111) on 3 of HfS₂(0001), with [1-10] along [1-100], in 34.2 Å² and 90 atoms; the film is strained by +4.9% and +4.9% in the plane and −7.8% along its normal", "values": {"valence_offset_eV": 0.88, "conduction_offset_eV": 0.99, "work_of_separation_J_per_m2": 0.72, "shortest_distance_across_A": 2.23, "interface_dipole_eV": -0.39, "alignment": "staggered (type II), with the lower conduction edge in HfS₂ and the higher valence edge in Cu₂O"}, "standard_errors": {}, "definitions": {"valence_offset_eV": "The film's valence edge less the substrate's.", "conduction_offset_eV": "The film's conduction edge less the substrate's.", "work_of_separation_J_per_m2": "The energy to part the interface into two relaxed slabs, with the film still strained.", "shortest_distance_across_A": "The shortest distance between an atom of the substrate and one of the film.", "interface_dipole_eV": "How far joining raises the film's levels against the substrate's, from where a common vacuum level puts them."}, "search": ["the learned potential PET-MAD, with D3's dispersion, relaxed 32 placings, and has a work of separation of 0.88 J/m² for this one", "HfS₂ ends, before relaxing and in one cell of its face, in S, Hf at 1.4 Å, S at 2.9 Å", "Cu₂O ends, before relaxing and in one cell of its face, in O, Cu₄ at 0.6 Å, O at 1.2 Å, O at 2.4 Å"], "other_endings": [], "bonding": "shortest distance across 2.23 Å (Cu–S, the film's atom first); contacts within 1.17 times their covalent radii and 0.7 Å of both atoms' shortest: Cu–S 8.8 per nm² at 2.23–2.68 Å", "structure": {"cell_A": [[0.0, 6.287, 0.0], [-5.445, -3.144, 0.0], [0.0, 0.0, 56.0]], "symbols": "S Hf S S Hf S S Hf S S Hf S S Hf S S Hf S S Hf S S Hf S S Hf S S Hf S S Hf S S Hf S O Cu Cu Cu Cu O O Cu Cu Cu Cu O O Cu Cu Cu Cu O O Cu Cu Cu Cu O O Cu Cu Cu Cu O O Cu Cu Cu Cu O O Cu Cu Cu Cu O O Cu Cu Cu Cu O O Cu Cu Cu Cu O", "substrate_atoms": 36, "positions_from_the_learned_potential_A": [[-1.82, 1.04, 7.42], [-3.64, -0.01, 8.86], [-3.63, 2.09, 10.29], [-1.81, 1.05, 13.31], [-3.63, 0.0, 14.74], [-3.63, 2.1, 16.18], [-1.81, 1.05, 19.19], [-3.63, 0.0, 20.63], [-3.63, 2.1, 22.06], [-1.84, 1.06, 25.01], [-3.62, 0.04, 26.46], [-3.66, 2.13, 27.89], [-3.63, 4.18, 7.42], [-0.01, 6.27, 8.86], [-0.0, 2.09, 10.29], [-3.63, -2.1, 13.31], [0.0, 0.0, 14.74], [-5.44, -1.05, 16.18], [-3.63, -2.1, 19.19], [0.0, 0.0, 20.63], [-5.44, -1.05, 22.06], [-3.68, -2.04, 25.03], [-0.03, -0.01, 26.41], [-0.08, 2.12, 27.96], [-0.0, 4.18, 7.42], [-1.82, 3.13, 8.86], [-1.82, 5.23, 10.29], [-0.0, 4.19, 13.31], [-1.81, 3.14, 14.74], [-1.81, 5.24, 16.18], [-0.0, 4.19, 19.19], [-1.81, 3.14, 20.63], [-1.81, 5.24, 22.06], [-5.44, 1.04, 25.01], [-1.86, 3.18, 26.41], [-1.79, 5.24, 27.85], [-1.63, 2.44, 48.58], [-3.81, -1.43, 47.75], [-0.68, 0.95, 48.12], [-3.4, 2.49, 48.14], [-0.76, 3.99, 48.13], [-5.26, 2.44, 47.86], [-3.18, -0.26, 46.37], [-5.12, 2.65, 46.01], [-2.21, 4.51, 45.85], [-4.97, -0.2, 45.87], [-2.27, 1.29, 45.97], [-1.36, 2.87, 45.54], [-4.97, 2.88, 44.16], [-1.34, 2.88, 43.74], [-4.06, 1.31, 43.74], [-1.34, -0.27, 43.74], [-4.07, -1.84, 43.74], [-3.16, -0.27, 43.31], [-1.34, 2.88, 41.91], [-3.16, -0.27, 41.48], [-0.43, 1.31, 41.48], [-3.16, 2.88, 41.48], [-0.44, 4.45, 41.48], [-4.97, 2.88, 41.05], [-3.16, -0.27, 39.65], [-4.97, 2.88, 39.22], [-2.25, 4.45, 39.22], [-4.97, -0.27, 39.22], [-2.25, 1.31, 39.22], [-1.34, 2.88, 38.8], [-4.97, 2.88, 37.39], [-1.34, 2.88, 36.97], [-4.06, 1.31, 36.97], [-1.34, -0.27, 36.96], [-4.07, -1.84, 36.96], [-3.16, -0.27, 36.54], [-1.34, 2.88, 35.14], [-3.16, -0.27, 34.71], [-0.43, 1.31, 34.71], [-3.16, 2.88, 34.71], [-0.44, 4.45, 34.71], [-4.97, 2.88, 34.31], [-3.15, -0.24, 32.91], [-4.99, 2.84, 32.48], [-2.24, 4.45, 32.39], [-4.99, -0.2, 32.45], [-2.24, 1.34, 32.41], [-1.34, 2.89, 31.84], [-5.02, 2.88, 30.65], [-0.81, 2.54, 30.04], [-4.11, 1.29, 30.39], [-1.42, -0.23, 30.41], [-4.08, -1.8, 30.5], [-3.22, -0.26, 30.09]], "relaxed_positions_A": [[-1.82, 1.04, 7.42], [-3.64, -0.01, 8.86], [-3.63, 2.09, 10.29], [-1.81, 1.05, 13.31], [-3.63, 0.0, 14.74], [-3.63, 2.1, 16.18], [-1.81, 1.05, 19.19], [-3.63, 0.0, 20.63], [-3.63, 2.1, 22.06], [-1.84, 1.07, 25.03], [-3.62, 0.04, 26.5], [-3.66, 2.13, 27.91], [-3.63, 4.18, 7.42], [-0.01, 6.27, 8.86], [-0.0, 2.09, 10.29], [-3.63, -2.1, 13.31], [0.0, 0.0, 14.74], [-5.44, -1.05, 16.18], [-3.63, -2.1, 19.19], [0.0, 0.0, 20.63], [-5.44, -1.05, 22.06], [-3.67, -2.04, 25.04], [-0.02, -0.01, 26.42], [-0.08, 2.12, 27.97], [-0.0, 4.18, 7.42], [-1.82, 3.13, 8.86], [-1.82, 5.23, 10.29], [0.0, 4.19, 13.31], [-1.81, 3.14, 14.74], [-1.81, 5.24, 16.18], [0.0, 4.19, 19.19], [-1.81, 3.14, 20.63], [-1.81, 5.24, 22.06], [-5.44, 1.04, 25.03], [-1.86, 3.18, 26.44], [-1.78, 5.25, 27.87], [-1.62, 2.43, 48.6], [-3.8, -1.44, 47.77], [-0.67, 0.94, 48.14], [-3.39, 2.49, 48.16], [-0.75, 3.98, 48.15], [-5.25, 2.43, 47.88], [-3.16, -0.27, 46.39], [-5.11, 2.65, 46.03], [-2.2, 4.5, 45.87], [-4.96, -0.21, 45.89], [-2.25, 1.29, 45.99], [-1.35, 2.87, 45.56], [-4.96, 2.87, 44.18], [-1.33, 2.87, 43.76], [-4.05, 1.3, 43.76], [-1.33, -0.27, 43.76], [-4.05, -1.84, 43.76], [-3.15, -0.27, 43.33], [-1.33, 2.87, 41.93], [-3.14, -0.27, 41.5], [-0.42, 1.3, 41.5], [-3.15, 2.87, 41.5], [-0.42, 4.44, 41.5], [-4.96, 2.87, 41.07], [-3.15, -0.27, 39.67], [-4.96, 2.87, 39.24], [-2.24, 4.44, 39.24], [-4.96, -0.27, 39.24], [-2.24, 1.3, 39.24], [-1.33, 2.87, 38.82], [-4.96, 2.87, 37.41], [-1.33, 2.87, 36.99], [-4.05, 1.3, 36.99], [-1.33, -0.27, 36.98], [-4.05, -1.84, 36.98], [-3.15, -0.27, 36.56], [-1.33, 2.87, 35.16], [-3.14, -0.27, 34.73], [-0.42, 1.3, 34.73], [-3.15, 2.87, 34.73], [-0.42, 4.44, 34.73], [-4.96, 2.87, 34.33], [-3.14, -0.26, 32.93], [-5.01, 2.85, 32.5], [-2.22, 4.44, 32.43], [-4.99, -0.23, 32.48], [-2.24, 1.33, 32.43], [-1.34, 2.88, 31.84], [-5.04, 2.88, 30.67], [-0.77, 2.53, 30.05], [-4.13, 1.28, 30.41], [-1.44, -0.23, 30.39], [-4.06, -1.82, 30.51], [-3.24, -0.26, 30.07]], "largest_force_eV_per_A": 0.023}, "notes_on_the_results": {"warnings": ["Alone, the slab of Cu₂O has rearranged, moving an atom of Cu by 1.5 Å. Its bare levels are that slab's, and the work is measured against it.", "In the joined cell, through much of the slab of Cu₂O, some distances between neighbours have changed by about 0.3 Å beyond any strain, so it may no longer have the structure that is named."]}, "run_times": ["structure search with the learned potential PET-MAD and D3 (90 atoms): 137 s on 16 vCPUs (AMD EPYC).", "r²SCAN+rVV10 potentials and edges of a bulk crystal in our DFT code, 2 runs (3 to 6 atoms): 5 to 6 s each on 16 vCPUs (AMD EPYC).", "HSE06 band edges of a bulk crystal in our DFT code, 2 runs (3 to 6 atoms): 8 to 9 s each on 16 vCPUs (AMD EPYC).", "r²SCAN+rVV10 relaxation of a slab in our DFT code, 3 runs (36 to 90 atoms): 23 to 470 s each on 16 vCPUs (AMD EPYC).", "r²SCAN+rVV10 single point of a slab in our DFT code, 3 runs (36 to 90 atoms): 32 to 328 s each on 16 vCPUs (AMD EPYC, Intel Xeon)."]}